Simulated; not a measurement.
{"property": "nucleation of a metal on a surface: a small cluster, flat against heaped", "metal": "Pd", "atoms": 3, "substrate": "monolayer 1T-HfS₂", "series": ["Pd clusters on monolayer 1T-HfS₂, by the number of atoms", "Clusters of 3 atoms on monolayer 1T-HfS₂, by the metal", "Clusters of 3 Pd atoms, by the substrate"], "slab": "It's one free-standing layer. Its cell has 48 atoms.", "method": "Plane-wave PAW DFT, with a dipole correction, a 2×2 k-mesh and 0.03 eV of Gaussian smearing, from which the energies are extrapolated to none. r²SCAN+rVV10 (cutoff 450 eV) chose the structures. PBEsol (420 eV) and rev-vdW-DF2 (420 eV) relaxed those again wherever they give a value, with no wider search. Each of these has its own lattice constant. In the DFT code each final energy had a search for lower electronic states with collinear spins, which doesn't try every magnetic order. There is no spin–orbit, zero-point or thermal term, and no vibrations were calculated. The free atom is in each method's lowest state, which needn't be the real atom's.", "search": "The learned potentials PET-MAD-S v1.6.0 and PET-OMat-S v1.0.0 (with D3) and a third one relaxed 370 random, grown and altered starts, and any that split or came within 4.3 Å of its periodic image was dropped. r²SCAN+rVV10 at 450 eV on a 1×1 k-mesh shifted off Γ began to relax 13 of their low structures, and went on with 3, of which 2 had the full settings. A potential also chose some of the relaxations' steps, but every structure here ends on DFT's own forces (at most 0.06 eV/Å, or 0.08 in the other relaxed methods).", "definitions": "A cluster is heaped if an atom sits on top of others, or stands over 1.2 Å above one and clearly further from the slab, so an upright one counts. Any other is called flat, and can be tilted, puckered or even three-dimensional. Either may be a saddle. One under which a bond of the slab has parted counts apart, as reacted. Reactions, alloying and defects weren't searched for. But for their difference, the energies are of the lower of flat and heaped, and a positive binding is a gain.", "known_errors": "This method missed our own marks against measurements. In r²SCAN+rVV10, dimers' binding on metals had a median error of 47% (0.09 eV; always guessing the measured median gives 34%), too strong in 6 of 14, with the right sign in 10 of 11 changes over 0.1 eV. Lone atoms' binding, nearly all on metals, had a median error of 26% (0.53 eV; always guessing the measured median gives 15%), too strong in 21 of 26, with the right sign in 48 of 62 changes over 0.1 eV. Whether the flat cluster of six is the lower gave the observed wetting in 50 of 59 pairs, and wrongly said 'wets' in 9 and 'does not wet' in 0, while guessing that metals alone are wetted gets 50. No nitride, silica or passivated face was among these. A search of twice the effort from another seed, on 25 random pairs of this sort, ended over 0.1 eV lower for 8 of 129 structures and as much higher for 1 (by at most 1.2 eV, or 11% of that one's binding against free atoms). It found 6 forms that the first hadn't, and missed 3. With a denser mesh (and a metal one layer thicker) or a wider sheet, the binding per atom of 12 clusters of four against free atoms moved by at most 0.09 eV (2%). Heaped less flat moved by at most 0.11 eV (10% of its mean size), but for one case whose new search missed the lowest heap, by 2.0 eV.", "doubts": ["Bulk Pd is magnetic in r²SCAN+rVV10, which the real metal isn't.", "Some of these results are doubtful; see the notes after them."], "energies_eV": {"binding per atom, against lone adatoms": {"r²SCAN+rVV10": -0.19, "PBEsol": -0.26, "rev-vdW-DF2": -0.19}, "binding of the last atom, against a lone adatom": {"r²SCAN+rVV10": 0.01, "PBEsol": -0.01, "rev-vdW-DF2": 0.0}, "energy per atom over the bulk metal": {"r²SCAN+rVV10": 0.95, "PBEsol": 0.66, "rev-vdW-DF2": 0.82}, "binding per atom, against free atoms": {"r²SCAN+rVV10": 3.49, "PBEsol": 3.78, "rev-vdW-DF2": 3.21}}, "agreement_on_the_sign": {"binding per atom, against lone adatoms": "all 3 methods agree"}, "forms_not_found": {"heaped": "The potentials' search gave no heaped structure, so DFT tried none."}, "reacted_over_the_lowest_intact_in_r²SCAN+rVV10_eV": 0.0, "structures_in_r²SCAN+rVV10": {"surface_cell_ang": [[14.53, 0.0], [7.27, 12.59]], "flat": {"shape": "planar", "raised_atoms": 0, "distances_between_neighbours_ang": [2.74, 2.74], "each_atom's_nearest_in_the_slab_ang": ["S 2.34, S 2.37, S 2.44", "S 2.34, S 2.37, S 2.44", "S 2.35, S 2.35, Hf 2.64"], "heights_over_the_clean_slab's_highest_atom_but_H_ang": [0.78, 0.78, 1.32], "largest_move_of_a_slab_atom_but_H_ang": 0.34, "bader_charge_e": 0.02, "atoms'_Hirshfeld_moments_muB": [0.0, 0.0, 0.0], "moment_of_the_cell_muB": 0.0, "highest_filled_and_lowest_empty_level_on_the_mesh_from_the_vacuum_eV": [-5.41, -4.61], "binding_within_the_cluster_lifted_off_and_frozen_eV": 2.93, "binding_of_that_frozen_cluster_to_the_slab_eV": 7.53, "distance_to_its_periodic_image_ang": 10.7, "atoms_from_its_middle_ang": ["Pd -0.41 1.97 -0.18", "Pd 1.50 -1.34 -0.18", "Pd -1.09 -0.63 0.36"], "nearest_slab_atoms_ang": ["S -0.39 4.19 -0.92", "S 3.43 -2.43 -0.92", "S -2.49 0.87 -0.79", "S -0.50 -2.59 -0.79", "S 1.65 0.95 -0.75", "Hf -0.37 -0.22 -2.15", "Hf -2.20 2.94 -2.26", "Hf 1.44 -3.38 -2.26", "Hf 3.26 -0.24 -2.32", "Hf 1.42 2.94 -2.32"]}, "reacted": {"shape": "planar", "distances_between_neighbours_ang": [2.83, 2.84], "each_atom's_nearest_in_the_slab_ang": ["S 2.34, S 2.34, Hf 2.58", "S 2.34, S 2.36, S 2.45", "S 2.34, S 2.36, S 2.45"], "heights_over_the_clean_slab's_highest_atom_but_H_ang": [0.52, 0.56, 0.56], "slab_bonds_parted": {"Hf–S": 2}, "largest_move_of_a_slab_atom_but_H_ang": 0.81, "bader_charge_e": -0.24, "atoms'_Hirshfeld_moments_muB": [0.0, 0.0, 0.0], "moment_of_the_cell_muB": 0.0, "highest_filled_and_lowest_empty_level_on_the_mesh_from_the_vacuum_eV": [-5.46, -4.87], "distance_to_its_periodic_image_ang": 11.0, "atoms_from_its_middle_ang": ["Pd 0.00 1.48 -0.03", "Pd -1.76 -0.74 0.01", "Pd 1.76 -0.74 0.02"], "nearest_slab_atoms_ang": ["S 0.00 -2.19 -0.51", "S 2.34 1.55 -0.03", "S -2.34 1.55 -0.04", "S 3.76 -2.05 -0.54", "S -3.76 -2.05 -0.54", "Hf 0.00 -0.02 -2.13", "Hf -3.69 0.19 -1.84", "Hf 3.69 0.19 -1.83", "Hf -1.87 -3.03 -2.01", "Hf 1.87 -3.03 -2.01", "Hf 1.81 3.28 -1.74", "Hf -1.81 3.28 -1.74", "S 0.00 4.55 -0.44", "S 0.00 2.22 -3.23"]}}, "lone_adatom": {"binding_against_the_free_atom_eV": {"r²SCAN+rVV10": 3.67, "PBEsol": 4.04, "rev-vdW-DF2": 3.4}, "in_r²SCAN+rVV10": {"each_atom's_nearest_in_the_slab_ang": ["S 2.35, S 2.35, S 2.35"], "heights_over_the_clean_slab's_highest_atom_but_H_ang": [0.69], "largest_move_of_a_slab_atom_but_H_ang": 0.19, "bader_charge_e": 0.02, "atoms'_Hirshfeld_moments_muB": [0.0], "moment_of_the_cell_muB": 0.0, "highest_filled_and_lowest_empty_level_on_the_mesh_from_the_vacuum_eV": [-6.26, -4.9]}}, "free_atom's_unpaired_electrons": {"r²SCAN+rVV10": 0.0, "PBEsol": 0.0, "rev-vdW-DF2": 0.0, "HSE06+D3(BJ)": 0.0}, "bulk_metal_cohesive_energy_eV": {"r²SCAN+rVV10": 4.44, "PBEsol": 4.44, "rev-vdW-DF2": 4.02}, "clean_slab_in_r²SCAN+rVV10": {"band_edges_from_the_vacuum_on_a_3x3_mesh_through_Gamma_eV": [-6.71, -5.08]}, "other_runs": "Those of the lone adatom, the clean slab and the other references are in this pair's record of two atoms, and each smaller cluster's in its own.", "notes_on_the_results": {"doubts": ["With 2 Pd a reacted structure lies lower in r²SCAN+rVV10, so the intact ones that the energies use are only metastable."]}, "run_times": ["relaxations with a learned potential, and not DFT, 3 runs (51 atoms): 1 to 16 s each on one shared H100.", "search for a cluster's structures on the learned potential PET-MAD-S v1.6.0 (51 atoms): 259 s on 8 vCPUs (AMD EPYC).", "search for a cluster's structures on the learned potential PET-OMat-S v1.0.0 (51 atoms): 253 s on 8 vCPUs (AMD EPYC).", "r²SCAN+rVV10 points of a first look at a cluster, in the DFT code, 7 runs (51 atoms): 11 to 22 s each on one H100.", "r²SCAN+rVV10 points of a first look at a cluster (first steps chosen on PET-MAD-S v1.6.0, corrected to them), in the DFT code, 3 runs (51 atoms): 22 to 23 s each on one H100.", "r²SCAN+rVV10 points of a first look at a cluster (first steps chosen on PET-OMat-S v1.0.0, corrected to them), in the DFT code, 3 runs (51 atoms): 17 to 34 s each on one H100.", "r²SCAN+rVV10 points that relax a cluster, in the DFT code (51 atoms): 8 s on one H100.", "r²SCAN+rVV10 points that relax a cluster (first steps chosen on PET-MAD-S v1.6.0, corrected to them), in the DFT code (51 atoms): 26 s on one H100.", "r²SCAN+rVV10 points that relax a cluster, with the search for lower states, in the DFT code (51 atoms): 29 s on one H100.", "r²SCAN+rVV10 points that relax a cluster, with the search for lower states (first steps chosen on PET-OMat-S v1.0.0, corrected to them), in the DFT code (51 atoms): 41 s on one H100.", "PBEsol points that relax a cluster, with the search for lower states, in the DFT code (51 atoms): 17 s on one H100.", "rev-vdW-DF2 points that relax a cluster, with the search for lower states, in the DFT code (51 atoms): 16 s on one H100.", "r²SCAN+rVV10 single points of a cluster lifted off its slab, with the search for lower states, in the DFT code (3 atoms): 12 s on one H100."]}